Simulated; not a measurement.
{"material": "Fd-3m HfMo₂(100) on I-42d CaGeN₂(001)", "family": "metals on semiconductors and insulators", "design": {"substrate": "CaGeN2", "film": "HfMo2", "fit": 1}, "method": "One abrupt interface between two stoichiometric slabs in vacuum, at 0 K, with the film strained to the substrate. Indices are on the axes of each space group's standard setting. Each crystal was relaxed beforehand in r²SCAN+rVV10 in VASP. The learned potential PET-MAD ranked its faces and endings, and with D3 chose the arrangement, and but for magnetic metals and some other magnets set the film's thinning and inner displacements and each slab's far face, which DFT holds as they are. r²SCAN+rVV10 in our DFT code (PAW, 480 eV, dipole correction) relaxed up to 6 Å on each side of the interface, and the same atoms of each slab alone, for up to three pairs of endings. The values are those of the pair with the highest work of separation less the cost of its two cuts, which is the potential's less what the bare slabs gain in DFT. Band edges are those of the unstrained bulk crystals in HSE06, plus any spin–orbit shift from r²SCAN in VASP, lined up by the atoms' potentials in each slab's middle, and followed to the interface along any field there.", "check_against_measurements": {"summary": "The barriers were compared with published measurements on 249 pairs, whatever face was measured and with a pair's two barriers related by its measured gap, and were 0.45 eV off for electrons and 0.53 for holes (root mean square), with the largest misses on wide gaps. Their differences between two substrates under one metal beat predicting none, though for electrons only narrowly without the gaps of over 5 eV, but those between two metals on one substrate didn't: they were 0.44 eV off against 0.38, though 70% of those measured at 0.2 eV or more had the right sign. The works were compared with those of 62 pairs, mostly from liquid drops on ceramics or glass and then raised by 28% (the median by which the solid metals' calculated surface energies exceed their liquids' measured surface tensions), and were 0.76 J/m² too high on average, most of all on nitrides, SiC and diamond, and their differences were worse than predicting none (1.04 against 0.54 J/m²). The dipole is unchecked. Where two metals' barriers were calculated to differ by 0.65 eV or more, the measured difference was typically a third of that, so a ranking of metals is the calculation's, and may not hold in real contacts. The 25 electron barriers that were calculated at 0.6 eV or less, with 1.5 eV or more for holes, were 0.5 eV too low on average. About a fifth of the library was added after this comparison: most of its magnets, ordered alloys and semimetals, every crystal of over 24 atoms, and those with Pr, Nd or a noble gas. Eleven electron barriers with those metals, seven of them Cr's, were then 0.77 eV off, or 0.43 without Cr on BN, which was 2.2 eV too low. Three more were stopped unfinished.", "properties": {"electron barrier": {"bar": "missed, with an error in a change of substrate of 0.63 eV, against a bar of 0.40 and 1.31 for predicting no change", "least_change_taken_as_resolved": "0.65 eV"}, "hole barrier": {"bar": "missed, with an error in a change of substrate of 0.80 eV, against a bar of 0.40 and 1.71 for predicting no change", "least_change_taken_as_resolved": "0.8 eV"}}, "failed": {"a barrier's change between two metals on one substrate": "an error of 0.44 eV, against a bar of 0.40 and 0.38 for predicting no change", "work of separation": "an error in a change of 1.04 J/m², against a bar of 0.45 and 0.54 for predicting no change"}}, "known_limit": "Against measurements of liquid metals on crystals with a gap, this method's works of separation did worse than predicting no change. They are those of ideal, clean faces, and can be many times the measured ones, above all on diamond, SiC and nitrides.", "warnings": ["Nothing tests how far the two crystals would react in time, or whether this interface could be grown. Other faces, endings or oxygen contents can give very different values."], "caution": "Some of these results are doubtful; see the notes after them.", "substrate": {"formula": "CaGeN2", "space_group": "I-42d", "lattice_lengths_A": [5.435, 5.435, 7.067], "face": "(001)", "cells_in_the_ending": 1, "outer_planes_before_relaxing": "N, CaGe at 0.9 Å, N₂ at 1.8 Å, CaGe at 2.7 Å (the cut goes through a plane of N₂, and leaves it partly filled, with N)", "on_the_relaxed_bare_face": "each element's outermost atom lies at a depth of 0.0 Å for N, 0.4 Å for Ca and 0.7 Å for Ge", "hse06_gap_eV": 4.01, "r2scan_rvv10_gap_without_spin_orbit_coupling_eV": 3.28, "spin_orbit_coupling_included": true, "bare_ionisation_energy_eV": 5.28, "bare_electron_affinity_eV": 1.28}, "film": {"formula": "HfMo2", "space_group": "Fd-3m", "lattice_lengths_A": [7.535, 7.535, 7.535], "face": "(100)", "cells_in_the_ending": 1, "outer_planes_before_relaxing": "Hf, Mo₂ at 0.9 Å, Hf at 1.9 Å, Mo₂ at 2.8 Å", "on_the_relaxed_bare_face": "each element's outermost atom lies at a depth of 0.0 Å for Hf and 0.8 Å for Mo", "note": "The lattice lengths are the unstrained crystal's, and the bare levels the strained film's.", "bare_work_function_eV": 3.65}, "fit": "1 cell of HfMo₂(100) on 1 of CaGeN₂(001), with [01-1] along [010], in 29.5 Å² and 65 atoms; the film is strained by +2.0% and +2.0% in the plane and −2.1% along its normal", "values": {"electron_barrier_eV": 1.63, "hole_barrier_eV": 2.37, "work_of_separation_J_per_m2": 4.35, "shortest_distance_across_A": 2.11, "interface_dipole_eV": 0.74}, "standard_errors": {"work_of_separation_J_per_m2": 0.09, "electron_barrier_eV": 0.1, "hole_barrier_eV": 0.1, "interface_dipole_eV": 0.15, "shortest_distance_across_A": 0.11}, "definitions": {"electron_barrier_eV": "The substrate's conduction edge less the Fermi level.", "hole_barrier_eV": "The Fermi level less the substrate's valence edge.", "work_of_separation_J_per_m2": "The energy to part the interface into two relaxed slabs, with the film still strained.", "shortest_distance_across_A": "The shortest distance between an atom of the substrate and one of the film.", "interface_dipole_eV": "How far joining raises the film's levels against the substrate's, from where a common vacuum level puts them.", "standard_errors": "Rough allowances for tied endings, a field in a slab, charge in r²SCAN's bands or a semimetal's gap on the k-mesh. They aren't statistical, and leave out the method's own error."}, "search": ["the learned potential PET-MAD, with D3's dispersion, relaxed 64 placings of 3 pairs of endings, and has a work of separation of 4.29 J/m² for this one", "CaGeN₂ ends, before relaxing and in one cell of its face, in N, CaGe at 0.9 Å, N₂ at 1.8 Å, CaGe at 2.7 Å (the cut goes through a plane of N₂, and leaves it partly filled, with N)", "HfMo₂ ends, before relaxing and in one cell of its face, in Hf, Mo₂ at 0.9 Å, Hf at 1.9 Å, Mo₂ at 2.8 Å"], "other_endings": ["in the same DFT with HfMo₂ ending in Mo, Hf at 0.9 Å, Mo₂ at 1.9 Å, Hf at 2.8 Å (the cut goes through a plane of Mo₂, and leaves it partly filled, with Mo), which ranks 0.10 J/m² behind: electron barrier 1.83 eV, hole barrier 2.18 eV, dipole +0.44 eV and work of separation 4.52 J/m², with a bare work function of 3.55 eV for HfMo₂ and Mo–N nearest across (its joined cell's furthest atom, of Ge, moved 2.22 Å; less sure, for a rearranged joined cell and the start of a reaction or of mixing)", "in the same DFT with HfMo₂ ending in Mo₂, Hf at 0.9 Å, Mo₂ at 1.9 Å, Hf at 2.8 Å, which ranks 0.85 J/m² behind: electron barrier 2.12 eV, hole barrier 1.89 eV, dipole +0.39 eV and work of separation 3.51 J/m², with a bare work function of 3.78 eV for HfMo₂ and Mo–N nearest across (its joined cell's furthest atom, of N, moved 1.28 Å; less sure, for a rearranged joined cell and the start of a reaction or of mixing)", "another pair of endings ties with the first, in this ranking or in the potential's alone, so its values could have come first"], "bonding": "shortest distance across 2.11 Å (Hf–N, the film's atom first); contacts within 1.17 times their covalent radii and 0.7 Å of both atoms' shortest: Hf–N 10.2 per nm² at 2.11–2.19 Å, Mo–N 3.4 per nm² at 2.13 Å, Mo–Ge 6.8 per nm² at 2.54–2.69 Å, Hf–Ge 3.4 per nm² at 2.84 Å", "structure": {"cell_A": [[5.435, 0.0, 0.0], [0.0, 5.435, 0.0], [0.0, 0.0, 44.8]], "symbols": "N Ca Ge N N Ca Ge N N Ca Ge N N Ca Ge N N Ca Ge N N Ca Ge N N Ca Ge N N Ca Ge N N Ca Ge N N Ca Ge N N Ca Ge N Mo Mo Hf Mo Mo Hf Mo Mo Hf Mo Mo Hf Mo Mo Hf Mo Mo Hf Mo Mo Hf", "substrate_atoms": 44, "positions_from_the_learned_potential_A": [[0.78, 1.96, 6.66], [2.79, 2.73, 7.04], [0.26, 0.45, 7.33], [4.09, 0.88, 8.13], [1.36, 4.58, 8.04], [0.1, 2.78, 8.98], [2.73, 5.41, 9.0], [3.63, 4.01, 9.82], [1.81, 1.28, 9.96], [5.41, 0.0, 10.78], [2.73, 2.69, 10.78], [1.35, 3.63, 11.63], [4.07, 1.78, 11.7], [2.72, 5.44, 12.54], [0.0, 2.72, 12.54], [0.93, 1.36, 13.43], [4.51, 4.08, 13.43], [2.72, 2.72, 14.31], [0.0, 5.44, 14.31], [4.08, 0.93, 15.19], [1.36, 4.51, 15.19], [0.0, 2.72, 16.08], [2.72, 5.44, 16.08], [3.65, 4.08, 16.96], [1.79, 1.36, 16.96], [0.0, 5.44, 17.84], [2.72, 2.72, 17.84], [1.36, 3.65, 18.73], [4.08, 1.79, 18.73], [2.72, 5.44, 19.61], [0.0, 2.72, 19.61], [0.91, 1.4, 20.62], [4.49, 4.1, 20.42], [2.77, 2.76, 21.39], [5.4, 5.41, 21.36], [4.01, 0.87, 22.26], [1.26, 4.49, 22.32], [0.05, 2.51, 23.16], [2.71, 5.34, 23.14], [3.6, 3.81, 23.77], [1.97, 1.06, 24.43], [5.38, 5.13, 24.81], [2.4, 3.05, 25.04], [4.66, 1.35, 26.4], [0.83, 0.32, 38.14], [4.04, 0.32, 38.14], [5.16, 3.04, 37.25], [2.44, 1.68, 36.43], [2.44, 4.39, 36.43], [5.16, 0.32, 35.44], [3.8, 3.04, 34.59], [1.08, 3.04, 34.59], [2.44, 0.32, 33.66], [5.16, 4.4, 32.74], [5.16, 1.68, 32.74], [2.44, 3.04, 31.82], [1.1, 0.31, 30.89], [3.81, 0.32, 30.9], [5.16, 3.04, 30.0], [2.44, 1.72, 29.12], [2.46, 4.43, 29.03], [5.24, 0.33, 28.17], [3.88, 3.09, 27.29], [1.03, 3.13, 27.16], [2.67, 0.56, 26.42]], "relaxed_positions_A": [[0.78, 1.96, 6.66], [2.79, 2.73, 7.04], [0.26, 0.45, 7.33], [4.09, 0.88, 8.13], [1.36, 4.58, 8.04], [0.1, 2.78, 8.98], [2.73, 5.41, 9.0], [3.63, 4.01, 9.82], [1.81, 1.28, 9.96], [5.41, 0.0, 10.78], [2.73, 2.69, 10.78], [1.35, 3.63, 11.63], [4.07, 1.78, 11.7], [2.72, 5.44, 12.54], [0.0, 2.72, 12.54], [0.93, 1.36, 13.43], [4.51, 4.08, 13.43], [2.72, 2.72, 14.31], [0.0, 5.44, 14.31], [4.08, 0.93, 15.19], [1.36, 4.51, 15.19], [0.0, 2.72, 16.08], [2.72, 5.44, 16.08], [3.65, 4.08, 16.96], [1.79, 1.36, 16.96], [0.0, 5.44, 17.84], [2.72, 2.72, 17.84], [1.36, 3.65, 18.73], [4.08, 1.79, 18.73], [2.72, 5.44, 19.61], [0.0, 2.72, 19.61], [0.91, 1.4, 20.59], [4.49, 4.11, 20.39], [2.78, 2.76, 21.42], [5.39, 5.41, 21.36], [4.02, 0.87, 22.25], [1.26, 4.49, 22.3], [0.06, 2.5, 23.19], [2.7, 5.34, 23.14], [3.59, 3.8, 23.73], [1.95, 1.08, 24.39], [5.37, 5.12, 24.8], [2.43, 3.05, 25.03], [4.68, 1.34, 26.36], [0.84, 0.35, 38.14], [4.05, 0.36, 38.13], [5.16, 3.07, 37.24], [2.44, 1.71, 36.43], [2.45, 4.42, 36.43], [5.16, 0.35, 35.44], [3.8, 3.07, 34.58], [1.09, 3.07, 34.58], [2.44, 0.35, 33.65], [5.16, 4.43, 32.73], [5.16, 1.71, 32.73], [2.44, 3.07, 31.81], [1.1, 0.35, 30.91], [3.81, 0.35, 30.9], [5.16, 3.07, 29.98], [2.45, 1.75, 29.09], [2.48, 4.44, 29.01], [5.24, 0.38, 28.15], [3.92, 3.11, 27.26], [1.05, 3.14, 27.17], [2.68, 0.57, 26.4]], "largest_force_eV_per_A": 0.005}, "notes_on_the_results": {"warnings": ["CaGeN₂'s bare levels, and so the dipole, are those of its partly filled plane, and may be far from a real surface's. So may the line-up, where the crystals hardly bond.", "The crystals have begun to react or mix, and the values include that. These atoms have lost at least half of their shortest bonds to their own crystal, and are bonded to the other: 1 N of CaGeN₂ (from Ge to Hf)."]}, "run_times": ["structure search with the learned potential PET-MAD and D3 (65 atoms): 279 s on 16 vCPUs (AMD EPYC).", "r²SCAN+rVV10 potentials and edges of a bulk crystal in our DFT code (8 atoms): 5 s on 16 vCPUs (AMD EPYC).", "HSE06 band edges of a bulk crystal in our DFT code (8 atoms): 9 s on 16 vCPUs (Intel Xeon).", "r²SCAN+rVV10 relaxation of a slab in our DFT code, 7 runs (21 to 65 atoms): 52 to 398 s each on 16 vCPUs (AMD EPYC, Intel Xeon).", "r²SCAN+rVV10 single point of a slab in our DFT code, 7 runs (21 to 65 atoms): 25 to 172 s each on 16 vCPUs (AMD EPYC, Intel Xeon)."]}